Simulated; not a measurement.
{"formula": "La2Ni4AgP3", "space_group": "P-4m2", "property": "plasma frequency and Fermi velocity", "method": {"name": "r²SCAN", "program": "The DFT code and BoltzTraP2 26.3.1", "known_error": "In our tests on 28 metals, its plasma frequencies missed the measured ones by 13% in the median and were mostly too high, most of all in the magnets Fe and FeSn, at 1.7 and 2.6 times the measured."}, "notes": ["BoltzTraP2 interpolated the bands from 312 irreducible k-points. The sums over the Fermi surface are at 300 K, without spin–orbit coupling. The plasma frequency is Drude's, unscreened. All electrons are taken to have one mean free path λ, which isn't calculated. Correlations that make electrons heavier are left out."], "values": {"plasma_frequency_eV": 3.27, "rms_fermi_velocity_1e5_m_per_s": 3.68, "resistivity_times_mean_free_path_1e-16_ohm_m2": 18.5, "lowest_plasma_frequency_eV": 1.83, "highest_plasma_frequency_eV": 3.79, "resistivity_times_mean_free_path_along_best_axis_1e-16_ohm_m2": 14.0, "resistivity_times_mean_free_path_along_worst_axis_1e-16_ohm_m2": 50.5}, "structure": {"cell": {"a": 4.103, "c": 9.52}, "sites": [["La", "2g", 0, 0.5, 0.2402], ["Ni", "1a", 0, 0, 0], ["Ni", "1b", 0.5, 0.5, 0], ["Ni", "2g", 0, 0.5, 0.6391], ["Ag", "1c", 0.5, 0.5, 0.5], ["P", "1d", 0, 0, 0.5], ["P", "2g", 0, 0.5, 0.8767]], "relaxed_in": "r²SCAN", "starting_structure": "a guess, made by putting other elements into a known structure and scaling its cell"}, "ground_state": {"method": "r²SCAN", "program": "dft", "energy_above_hull_meV_per_atom": 127, "magnetic_order": "none"}, "notes_on_the_results": {"notes": ["The plasma frequency is 3.79 eV in the ab plane and 1.83 along c, with a root mean square of 3.27. On their own k-mesh, these sums have 0.48 states per eV and atom at the Fermi level.", "The resistivity times λ is 14.0 × 10⁻¹⁶ Ω m² in the ab plane and 50.5 along c, with a harmonic mean of 18.5."]}, "run_times": {"this_property": ["r²SCAN single point with band energies (10 atoms, 294 k-points, bands at 56 k-points): 24 s on 4 vCPUs (Intel Xeon).", "r²SCAN single point with band energies, 4 runs (10 atoms, 294 k-points): from 20 s (bands at 135 k-points) to 31 s (bands at 320 k-points) on 16 vCPUs (Intel Xeon), summing to 1.7 min.", "BoltzTraP2, band interpolation and Boltzmann transport, 3 runs (10 atoms, 6 bands): from 4 s (56 irreducible k-points) to 4 s (312 irreducible k-points) on 4 vCPUs (AMD EPYC), summing to 12 s.", "Together these used 29 vCPU-minutes."]}}